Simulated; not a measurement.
{"material": "Fm-3m HfO₂(110) on I-42d SiO₂(100)", "family": "junctions of semiconductors and insulators", "design": {"substrate": "SiO2 I-42d", "film": "HfO2 Fm-3m", "fit": 1}, "method": "One abrupt interface between two stoichiometric slabs in vacuum, at 0 K, with the film strained to the substrate. Indices are on the axes of each space group's standard setting. Each crystal was relaxed beforehand in r²SCAN+rVV10 in VASP. The learned potential PET-MAD ranked its faces and endings, and with D3 chose the arrangement, and but for magnetic metals and some other magnets set the film's thinning and inner displacements and each slab's far face, which DFT holds as they are. r²SCAN+rVV10 in our DFT code (PAW, 480 eV, dipole correction) relaxed up to 6 Å on each side of the interface, and the same atoms of each slab alone, for up to three pairs of endings. The values are those of the pair with the highest work of separation less the cost of its two cuts, which is the potential's less what the bare slabs gain in DFT. Band edges are those of the unstrained bulk crystals in HSE06, plus any spin–orbit shift from r²SCAN in VASP, lined up by the atoms' potentials in each slab's middle, and followed to the interface along any field there.", "check_against_measurements": {"summary": "The valence offsets were compared with published measurements on 103 pairs, whatever face was measured, and the conduction offsets on 40, many of them derived from measured gaps. They were 0.91 and 0.93 eV off (root mean square). Half of the valence offsets were within 0.38 eV, but 19 missed by over 1 eV, and the worst by 3.9 eV. Sorted afterwards, those with a face that is said to be made neutral by a partly filled plane, or with a warning of a field, did no better than predicting no change, and those with a gap of over 6 eV were about 1.2 eV off. The work and the dipole are unchecked. About a fifth of the library was added after this comparison: most of its magnets, ordered alloys and semimetals, every crystal of over 24 atoms, and those with Pr, Nd or a noble gas.", "properties": {"valence offset": {"bar": "missed, with a mean error in a change of 0.92 eV, against a bar of 0.35 and 1.76 for predicting no change", "least_change_taken_as_resolved": "0.95 eV"}, "conduction offset": {"bar": "missed, with a mean error in a change of 0.70 eV, against a bar of 0.35 and 1.42 for predicting no change", "least_change_taken_as_resolved": "0.95 eV"}}}, "known_limit": "Our DFT code often warns that a k-mesh, which is shifted off Γ, lacks the crystal's symmetry. For 107 bulk crystals with that warning, the HSE06 gaps were within 0.1 eV of VASP's. Its effect on the slabs is untested.", "warnings": ["Nothing tests how far the two crystals would react in time, or whether this interface could be grown. Other faces, endings or oxygen contents can give very different values."], "caution": "Some of these results are doubtful; see the notes after them.", "substrate": {"formula": "SiO2", "space_group": "I-42d", "lattice_lengths_A": [4.886, 4.886, 7.298], "face": "(100)", "cells_in_the_ending": 1, "outer_planes_before_relaxing": "O, O at 0.7 Å, Si₂ at 1.2 Å, O at 1.7 Å (the cut goes through a plane of O₂, and leaves it partly filled, with O)", "on_the_relaxed_bare_face": "each element's outermost atom lies at a depth of 0.0 Å for O and 1.2 Å for Si", "hse06_gap_eV": 7.83, "r2scan_rvv10_gap_without_spin_orbit_coupling_eV": 6.53, "spin_orbit_coupling_included": false, "bare_ionisation_energy_eV": 9.84, "bare_electron_affinity_eV": 2.01}, "film": {"formula": "HfO2", "space_group": "Fm-3m", "lattice_lengths_A": [5.038, 5.038, 5.038], "face": "(110)", "cells_in_the_ending": 1, "outer_planes_before_relaxing": "HfO₂, HfO₂ at 1.8 Å", "on_the_relaxed_bare_face": "each element's outermost atom lies at a depth of 0.0 Å for O and 0.2 Å for Hf", "note": "The lattice lengths are the unstrained crystal's, and the bare levels the strained film's.", "hse06_gap_eV": 5.43, "r2scan_rvv10_gap_without_spin_orbit_coupling_eV": 4.29, "spin_orbit_coupling_included": true, "bare_ionisation_energy_eV": 6.23, "bare_electron_affinity_eV": 0.8}, "fit": "2 cells of HfO₂(110) on 1 of SiO₂(100), with [001] along [010], in 35.7 Å² and 114 atoms; the film is strained by +2.4% and −3.0% in the plane and −0.5% along its normal", "values": {"valence_offset_eV": 0.81, "conduction_offset_eV": -1.58, "work_of_separation_J_per_m2": 2.44, "shortest_distance_across_A": 1.62, "interface_dipole_eV": -2.79, "alignment": "straddling (type I), with the lower conduction edge in HfO₂ and the higher valence edge in HfO₂"}, "standard_errors": {}, "definitions": {"valence_offset_eV": "The film's valence edge less the substrate's.", "conduction_offset_eV": "The film's conduction edge less the substrate's.", "work_of_separation_J_per_m2": "The energy to part the interface into two relaxed slabs, with the film still strained.", "shortest_distance_across_A": "The shortest distance between an atom of the substrate and one of the film.", "interface_dipole_eV": "How far joining raises the film's levels against the substrate's, from where a common vacuum level puts them."}, "search": ["the learned potential PET-MAD, with D3's dispersion, relaxed 32 placings, and has a work of separation of 2.52 J/m² for this one", "SiO₂ ends, before relaxing and in one cell of its face, in O, O at 0.7 Å, Si₂ at 1.2 Å, O at 1.7 Å (the cut goes through a plane of O₂, and leaves it partly filled, with O)", "HfO₂ ends, before relaxing and in one cell of its face, in HfO₂, HfO₂ at 1.8 Å"], "other_endings": [], "bonding": "shortest distance across 1.62 Å (O–Si, the film's atom first); contacts within 1.17 times their covalent radii and 0.7 Å of both atoms' shortest: O–Si 2.8 per nm² at 1.62 Å, Hf–O 2.8 per nm² at 1.94 Å", "structure": {"cell_A": [[4.886, 0.0, 0.0], [0.0, 7.298, 0.0], [0.0, 0.0, 53.76]], "symbols": "O O Si Si O O O O Si Si O O O O Si Si O O O O Si Si O O O O Si Si O O O O Si Si O O O O Si Si O O O O Si Si O O Hf O O Hf O O Hf O O Hf O O Hf O O Hf O O Hf O O Hf O O Hf O O Hf O O Hf O O Hf O O Hf O O Hf O O Hf O O Hf O O Hf O O Hf O O Hf O O Hf O O Hf O O Hf O O", "substrate_atoms": 48, "positions_from_the_learned_potential_A": [[4.09, 0.76, 7.35], [1.07, 2.74, 8.03], [4.72, 1.63, 8.41], [2.17, 3.28, 8.99], [3.63, 2.75, 9.14], [1.86, 4.59, 9.81], [0.54, 1.02, 9.79], [3.74, 6.36, 10.47], [2.49, 5.53, 11.02], [0.04, 0.05, 10.97], [1.29, 6.47, 11.51], [4.36, 0.91, 12.21], [2.97, 4.55, 12.21], [1.22, 2.74, 12.91], [4.89, 1.82, 13.44], [2.44, 3.65, 13.44], [3.66, 2.74, 13.97], [1.92, 4.56, 14.66], [0.53, 0.91, 14.66], [3.66, 6.39, 15.36], [2.44, 5.47, 15.88], [0.0, 0.0, 15.88], [1.22, 6.39, 16.41], [4.36, 0.91, 17.1], [2.97, 4.56, 17.1], [1.22, 2.74, 17.8], [4.89, 1.82, 18.33], [2.44, 3.65, 18.33], [3.66, 2.74, 18.85], [1.92, 4.56, 19.55], [0.53, 0.91, 19.55], [3.66, 6.39, 20.24], [2.44, 5.47, 20.77], [0.0, 0.0, 20.77], [1.22, 6.38, 21.29], [4.38, 0.88, 22.02], [2.98, 4.54, 21.97], [1.23, 2.71, 22.65], [0.0, 1.82, 23.23], [2.44, 3.63, 23.18], [3.66, 2.74, 23.72], [1.9, 4.53, 24.4], [0.52, 1.02, 24.53], [3.69, 6.41, 24.87], [2.51, 5.5, 25.53], [4.86, 7.25, 25.62], [1.26, 6.38, 26.07], [3.19, 4.69, 26.75], [3.49, 0.9, 46.17], [4.68, 6.37, 46.4], [2.31, 6.37, 46.41], [1.04, 6.37, 44.75], [2.24, 0.89, 44.6], [4.72, 4.54, 44.6], [3.49, 4.55, 42.76], [4.72, 6.37, 42.83], [2.3, 6.37, 42.83], [1.05, 6.37, 41.06], [2.26, 4.54, 41.06], [4.72, 0.9, 41.05], [3.49, 4.54, 39.28], [4.7, 6.37, 39.28], [2.28, 6.37, 39.28], [1.05, 6.37, 37.51], [2.26, 4.54, 37.51], [4.72, 4.54, 37.51], [3.49, 4.54, 35.74], [4.7, 6.37, 35.74], [2.28, 6.37, 35.74], [1.05, 6.37, 33.96], [2.26, 4.54, 33.96], [4.72, 4.54, 33.96], [3.47, 4.52, 32.18], [4.75, 6.39, 32.27], [2.33, 6.33, 32.14], [1.08, 6.35, 30.48], [2.02, 4.36, 30.48], [4.46, 4.95, 30.2], [3.15, 4.35, 28.66], [4.22, 0.58, 26.97], [2.34, 6.38, 28.83], [3.49, 4.54, 46.17], [4.68, 2.72, 46.4], [2.31, 2.72, 46.41], [1.04, 2.72, 44.75], [2.24, 4.54, 44.6], [4.72, 0.89, 44.6], [3.49, 0.9, 42.76], [4.72, 2.72, 42.83], [2.3, 2.72, 42.83], [1.05, 2.72, 41.06], [2.26, 0.89, 41.06], [4.72, 4.54, 41.05], [3.49, 0.9, 39.28], [4.7, 2.72, 39.28], [2.28, 2.72, 39.28], [1.05, 2.72, 37.51], [2.26, 0.89, 37.51], [4.72, 0.9, 37.51], [3.49, 0.9, 35.74], [4.7, 2.72, 35.74], [2.28, 2.72, 35.74], [1.05, 2.72, 33.96], [2.26, 0.89, 33.96], [4.72, 0.9, 33.96], [3.47, 0.9, 32.21], [4.74, 2.71, 32.04], [2.37, 2.73, 32.34], [0.93, 2.62, 30.28], [2.13, 1.0, 30.55], [4.59, 0.61, 30.19], [3.28, 0.99, 28.63], [4.41, 2.77, 28.89], [2.02, 2.6, 28.47]], "relaxed_positions_A": [[4.09, 0.76, 7.35], [1.07, 2.74, 8.03], [4.72, 1.63, 8.41], [2.17, 3.28, 8.99], [3.63, 2.75, 9.14], [1.86, 4.59, 9.81], [0.54, 1.02, 9.79], [3.74, 6.36, 10.47], [2.49, 5.53, 11.02], [0.04, 0.05, 10.97], [1.29, 6.47, 11.51], [4.36, 0.91, 12.21], [2.97, 4.55, 12.21], [1.22, 2.74, 12.91], [4.89, 1.82, 13.44], [2.44, 3.65, 13.44], [3.66, 2.74, 13.97], [1.92, 4.56, 14.66], [0.53, 0.91, 14.66], [3.66, 6.39, 15.36], [2.44, 5.47, 15.88], [0.0, 0.0, 15.88], [1.22, 6.39, 16.41], [4.36, 0.91, 17.1], [2.97, 4.56, 17.1], [1.22, 2.74, 17.8], [4.89, 1.82, 18.33], [2.44, 3.65, 18.33], [3.66, 2.74, 18.85], [1.92, 4.56, 19.55], [0.53, 0.91, 19.55], [3.66, 6.39, 20.24], [2.44, 5.47, 20.77], [0.0, 0.0, 20.77], [1.22, 6.38, 21.29], [4.37, 0.87, 22.03], [2.98, 4.55, 21.97], [1.21, 2.72, 22.64], [-0.0, 1.83, 23.22], [2.43, 3.63, 23.17], [3.65, 2.73, 23.71], [1.89, 4.53, 24.39], [0.52, 1.04, 24.54], [3.69, 6.41, 24.86], [2.51, 5.5, 25.51], [4.86, 7.25, 25.61], [1.27, 6.39, 26.06], [3.19, 4.7, 26.74], [3.49, 0.9, 46.15], [4.68, 6.37, 46.38], [2.32, 6.37, 46.39], [1.05, 6.37, 44.73], [2.24, 0.9, 44.58], [4.72, 4.54, 44.58], [3.5, 4.55, 42.74], [4.72, 6.37, 42.81], [2.3, 6.37, 42.81], [1.05, 6.37, 41.03], [2.26, 4.55, 41.03], [4.73, 0.9, 41.03], [3.5, 4.55, 39.26], [4.71, 6.37, 39.26], [2.28, 6.37, 39.26], [1.05, 6.37, 37.49], [2.26, 4.55, 37.49], [4.73, 4.55, 37.49], [3.5, 4.55, 35.72], [4.71, 6.37, 35.72], [2.28, 6.37, 35.71], [1.05, 6.37, 33.94], [2.26, 4.55, 33.94], [4.73, 4.55, 33.94], [3.48, 4.52, 32.16], [4.77, 6.39, 32.25], [2.35, 6.34, 32.12], [1.08, 6.36, 30.47], [2.01, 4.36, 30.48], [4.46, 4.95, 30.17], [3.12, 4.35, 28.65], [4.22, 0.57, 26.97], [2.32, 6.38, 28.83], [3.49, 4.55, 46.15], [4.68, 2.72, 46.38], [2.32, 2.72, 46.39], [1.05, 2.72, 44.73], [2.24, 4.55, 44.58], [4.72, 0.9, 44.58], [3.5, 0.9, 42.74], [4.72, 2.72, 42.81], [2.3, 2.72, 42.81], [1.05, 2.72, 41.03], [2.26, 0.9, 41.03], [4.73, 4.55, 41.03], [3.5, 0.9, 39.26], [4.71, 2.72, 39.26], [2.28, 2.72, 39.26], [1.05, 2.72, 37.49], [2.26, 0.9, 37.49], [4.73, 0.9, 37.49], [3.5, 0.9, 35.72], [4.71, 2.72, 35.72], [2.28, 2.72, 35.71], [1.05, 2.72, 33.94], [2.26, 0.9, 33.94], [4.73, 0.9, 33.94], [3.47, 0.91, 32.18], [4.77, 2.72, 32.02], [2.41, 2.73, 32.34], [0.9, 2.63, 30.23], [2.1, 1.01, 30.54], [4.57, 0.6, 30.16], [3.25, 0.99, 28.61], [4.36, 2.76, 28.87], [1.99, 2.61, 28.44]], "largest_force_eV_per_A": 0.05}, "notes_on_the_results": {"warnings": ["Alone, the slab of SiO₂ has states deep in its gap, as a face that isn't fully reconstructed does. Its bare levels, the dipole and the work may therefore be far from a real surface's, and so may the line-up where the crystals hardly bond.", "The joined cell has rearranged, moving an atom of O in HfO₂ by 2.3 Å, and another search could end elsewhere.", "The crystals have begun to react or mix, and the values include that. These atoms have lost at least half of their shortest bonds to their own crystal, and are bonded to the other: 1 O of HfO₂ (from Hf to Si).", "Alone, the slab of SiO₂ has rearranged, moving an atom of O by 2.2 Å. Its bare levels are that slab's, and the work is measured against it."]}, "run_times": ["structure search with the learned potential PET-MAD and D3 (114 atoms): 245 s on 16 vCPUs (Intel Xeon).", "r²SCAN+rVV10 potentials and edges of a bulk crystal in our DFT code, 2 runs (3 to 6 atoms): 6 to 7 s each on 16 vCPUs (AMD EPYC, Intel Xeon).", "HSE06 band edges of a bulk crystal in our DFT code, 2 runs (3 to 6 atoms): 8 s each on 16 vCPUs (AMD EPYC, Intel Xeon).", "r²SCAN+rVV10 relaxation of a slab in our DFT code, 3 runs (48 to 114 atoms): 39 to 285 s each on 16 vCPUs (Intel Xeon).", "r²SCAN+rVV10 single point of a slab in our DFT code, 3 runs (48 to 114 atoms): 38 to 151 s each on 16 vCPUs (Intel Xeon)."]}